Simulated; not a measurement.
{"formula": "Sr6Ga5", "space_group": "Immm", "property": "orbital make-up of the electronic states", "method": {"name": "r²SCAN, with Löwdin's projections of the states", "program": "our DFT code", "known_error": "In our tests on 61 crystals, our DFT code and VASP agreed within 0.05 eV on a centre and 1 point on a share nine times in ten, but another choice of orbitals often changes a share by 10 to 60% of itself, and typically moves a centre by 0.1 eV, or by 0.3 for an early metal's d and 0.7 for a metal's p."}, "notes": ["Our DFT code projects the states on free atoms' orbitals, made orthogonal by Löwdin's method, and our own script averages over energy, so counts and shares are approximate.", "A shell's centre is the mean energy of the middle 80% of its filled states, over all its element's atoms, and its marks are the means around their 10% and 90% points. Its count includes its share of the bonds, so a formally empty shell has one too.", "Energies are from the Fermi level, and states are counted down to −17 eV. A shell may have gaps between its marks, so its centre is a mean and needn't be a level. Weight in a distant band can pull a mark far out, and the centre too.", "Densities of states are of both spins, and are converged to about 5%, except beside narrow peaks and in dips. Those at the Fermi level are averaged over about 0.1 eV, so beside a steep edge they take in its tail.", "The rest of the states lies in shells that aren't named, such as most elements' outer s, or in no orbital, as between the atoms. Most metals' empty p shells aren't projected on, so their neighbours' counts and shares take in part of that weight.", "The empty d shell of Sr is projected on for the shares, and not for the counts.", "The d shell of Sr is wide enough to take in part of the neighbours' states, so its weight at the Fermi level can be too high."], "caution": "The crystal's structure or ground state is in some doubt; see the notes after the results.", "values": {"filled_shells": {"Ga 4s": {"electrons_per_atom": 1.7, "centre_eV": -5.73, "lower_mark_eV": -6.7, "upper_mark_eV": -3.6}, "Ga 4p": {"electrons_per_atom": 2.8, "centre_eV": -1.2, "lower_mark_eV": -2.8, "upper_mark_eV": -0.4}}, "states_at_the_fermi_level_per_eV_per_atom": 0.41, "mean_states_per_eV_per_atom_in_ranges_from_the_fermi_level": {"−1.5 to 0 eV": 0.73, "−0.3 to 0 eV": 0.37, "0 to 0.3 eV": 0.55, "0 to 1.5 eV": 0.57}, "shares_at_the_fermi_level_percent": {"Ga 4p": 53, "Sr 4d": 39, "Ga 4s": 2, "the rest": 6}, "states_at_the_fermi_level_per_eV_per_atom_of_its_element": {"Sr 4d": 0.3, "Ga 4s": 0.02, "Ga 4p": 0.48}}, "structure": {"cell": {"a": 5.476, "b": 7.821, "c": 16.458}, "sites": [["Sr", "4g", 0, 0.2462, 0], ["Sr", "8l", 0, 0.2505, 0.3351], ["Ga", "2b", 0, 0.5, 0.5], ["Ga", "4i", 0, 0, 0.1712], ["Ga", "4j", 0.5, 0, 0.3291]], "relaxed_in": "r²SCAN", "starting_structure": "a guess, made by putting other elements into a known structure and scaling its cell"}, "ground_state": {"method": "r²SCAN", "program": "our DFT code", "energy_above_hull_meV_per_atom": 110, "magnetic_order": "ferrimagnetic"}, "notes_on_the_results": {"notes": ["Within 1.5 eV of the Fermi level the density of states, per eV and atom and averaged over about 0.1 eV, is highest (1.03) at −1.25 eV. It stays above half of that from −1.68 to −0.33 eV, which reaches beyond those 1.5 eV. Within 1.5 eV of the Fermi level it is lowest (0.35) at −0.10 eV.", "The remaining notes are on the crystal's structure and ground state.", "DFT often gives a metal weak moments that the real one lacks, so this one's may not be real."]}, "run_times": {"this_property": ["Our DFT code, r²SCAN single point with density of states, 2 runs (11 atoms, 7×7×7 k-mesh, 13×13×13 k-mesh for the density of states, spin-polarised): 1.9 to 2.2 min each on 16 vCPUs (AMD EPYC).", "Of these, the runs added for the analysis of the shells (methods run: r²SCAN) used 30 vCPU-minutes.", "Of these, the runs added for the analysis of the Fermi level (methods run: r²SCAN) used 35 vCPU-minutes.", "A calculation may also rest on runs that weren't added for it."]}}